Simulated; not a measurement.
{"series": "N replaced by 3 X (2.2 per nm², or 1/3 for each (1×1) cell of the unreconstructed face), on bare AlN(10-10)", "what_changes": "the halogen X", "about": "These values are gathered from the members' own records, and the series may have further members that aren't given here. A pair of members is compared in the methods that have both. The methods disagree on it if two put it in opposite orders, each by more than any stated margin, and it's otherwise too close to tell if one is within that margin. Signs are counted likewise. A percentage is null where the mean size is within the margin. Agreement between methods doesn't show that they're right.", "quantities": [{"quantity": "the mean energy of N(surface) + 3 HX(g) → 3 X(surface) + NH₃(g), in eV", "methods_and_checks": ["r²SCAN+rVV10, on the lowest structures that a search on learned potentials and DFT's relaxations found. A mean or a change counts from the starting surface. RPBE, rev-vdW-DF2 and HSE06 are single points on the r²SCAN+rVV10 structures and lattice, and of those only rev-vdW-DF2 has dispersion. The cell keeps the untreated lattice, so a modified layer can be strained. Energies have no zero-point, thermal or spin–orbit terms, and none is a barrier. These values haven't been checked against measurements."], "members": [{"member": "F", "note": "The added atoms lie on the surface, and break none of its back bonds. New bonds among the surface's own atoms: 2 Al–N.", "r²SCAN+rVV10": -6.65, "RPBE": -5.82, "rev-vdW-DF2": -6.13, "HSE06": -6.2}, {"member": "Cl", "note": "Back bonds broken in the cell, besides those of the atoms that were exchanged: 0. Added atoms that lie beneath a neighbour: 0. Atoms other than H, N, O, S and halogens that lie over 1.2 Å from the starting places that they best match: 1 Al (up to 1.2 Å). New bonds among the surface's own atoms: 2 Al–N.", "r²SCAN+rVV10": -5.14, "RPBE": -3.94, "rev-vdW-DF2": -4.71, "HSE06": -4.62}, {"member": "Br", "note": "Back bonds broken in the cell, besides those of the atoms that were exchanged: 0. Added atoms that lie beneath a neighbour: 0. Atoms other than H, N, O, S and halogens that lie over 1.2 Å from the starting places that they best match: 1 Al (up to 1.2 Å). New bonds among the surface's own atoms: 2 Al–N.", "r²SCAN+rVV10": -4.93, "RPBE": -3.57, "rev-vdW-DF2": -4.49, "HSE06": -4.36}], "agreement": {"margin": 0.03, "all methods": {"on_each_member's_sign": {"agree": 3, "disagree": 0}, "on_each_pair's_order": {"agree": 3, "disagree": 0}}, "RPBE against r²SCAN+rVV10": {"on_each_member's_sign": {"agree": 3, "disagree": 0}, "on_each_pair's_order": {"agree": 3, "disagree": 0}, "mean_difference": 1.13, "mean_absolute_difference_as_percent_of_the_mean_size": 20.3, "mean_absolute_difference_in_changes_between_members_as_percent_of_their_mean_size": 30.8}, "rev-vdW-DF2 against r²SCAN+rVV10": {"on_each_member's_sign": {"agree": 3, "disagree": 0}, "on_each_pair's_order": {"agree": 3, "disagree": 0}, "mean_difference": 0.463, "mean_absolute_difference_as_percent_of_the_mean_size": 8.3, "mean_absolute_difference_in_changes_between_members_as_percent_of_their_mean_size": 5.2}, "HSE06 against r²SCAN+rVV10": {"on_each_member's_sign": {"agree": 3, "disagree": 0}, "on_each_pair's_order": {"agree": 3, "disagree": 0}, "mean_difference": 0.513, "mean_absolute_difference_as_percent_of_the_mean_size": 9.2, "mean_absolute_difference_in_changes_between_members_as_percent_of_their_mean_size": 7.0}}}, {"quantity": "the rise of the vacuum level over the slab's inside, in eV", "methods_and_checks": [{"for": ["F"], "about": "r²SCAN+rVV10, on the lowest structures that a search on learned potentials and DFT's relaxations found. A mean or a change counts from the starting surface. RPBE, rev-vdW-DF2 and HSE06 are single points on the r²SCAN+rVV10 structures and lattice, and of those only rev-vdW-DF2 has dispersion. The cell keeps the untreated lattice, so a modified layer can be strained. Energies have no zero-point, thermal or spin–orbit terms, and none is a barrier. These values haven't been checked against measurements."}, {"for": ["Cl", "Br"], "about": "r²SCAN+rVV10, on the lowest structures that a search on learned potentials and DFT's relaxations found. A mean or a change counts from the starting surface. RPBE, rev-vdW-DF2 and HSE06 are single points on the r²SCAN+rVV10 structures and lattice, and of those only rev-vdW-DF2 has dispersion. The cell keeps the untreated lattice, so a modified layer can be strained. Energies have no zero-point, thermal or spin–orbit terms, and none is a barrier. These values haven't been checked against measurements. A rebuilt layer's shift of levels depends on the structure that its search ended in, which all the methods share. In 76 such layers a second search moved it by a mean 22% (0.24 eV) in r²SCAN+rVV10, and by up to 2 eV, with a change of sign. It moved 78 plain overlayers' shifts by a mean 4%, and seven of those by 0.05 to 0.5 eV."}], "members": [{"member": "F", "r²SCAN+rVV10": 2.41, "RPBE": 2.37, "rev-vdW-DF2": 2.31, "HSE06": 2.56}, {"member": "Cl", "r²SCAN+rVV10": 1.76, "RPBE": 1.75, "rev-vdW-DF2": 1.64, "HSE06": 1.89}, {"member": "Br", "r²SCAN+rVV10": 1.4, "RPBE": 1.35, "rev-vdW-DF2": 1.25, "HSE06": 1.51}], "agreement": {"margin": 0.03, "all methods": {"on_each_member's_sign": {"agree": 3, "disagree": 0}, "on_each_pair's_order": {"agree": 3, "disagree": 0}}, "RPBE against r²SCAN+rVV10": {"on_each_member's_sign": {"agree": 3, "disagree": 0}, "on_each_pair's_order": {"agree": 3, "disagree": 0}, "mean_difference": -0.0333, "mean_absolute_difference_as_percent_of_the_mean_size": 1.8, "mean_absolute_difference_in_changes_between_members_as_percent_of_their_mean_size": 4.0}, "rev-vdW-DF2 against r²SCAN+rVV10": {"on_each_member's_sign": {"agree": 3, "disagree": 0}, "on_each_pair's_order": {"agree": 3, "disagree": 0}, "mean_difference": -0.123, "mean_absolute_difference_as_percent_of_the_mean_size": 6.6, "mean_absolute_difference_in_changes_between_members_as_percent_of_their_mean_size": 5.0}, "HSE06 against r²SCAN+rVV10": {"on_each_member's_sign": {"agree": 3, "disagree": 0}, "on_each_pair's_order": {"agree": 3, "disagree": 0}, "mean_difference": 0.13, "mean_absolute_difference_as_percent_of_the_mean_size": 7.0, "mean_absolute_difference_in_changes_between_members_as_percent_of_their_mean_size": 4.0}}}, {"quantity": "the energy to take off AlX₃(g), in eV", "methods_and_checks": ["r²SCAN+rVV10. Each value is one local removal from the lowest structure that a search found, with ligands from within 5 Å. What stays behind was only relaxed, so a value is an upper bound, and can jump by several eV between members with the atom that was within reach and how well its hole heals. All the methods share those structures, so their agreement doesn't make such a jump a trend in etching. None has been checked against a measurement. RPBE, rev-vdW-DF2 and HSE06 are single points on the r²SCAN+rVV10 structures and lattice, and of those only rev-vdW-DF2 has dispersion. The cell keeps the untreated lattice, so a modified layer can be strained. Energies have no zero-point, thermal or spin–orbit terms, and none is a barrier."], "members": [{"member": "F", "note": "Bonds cut: 3 Al–N and 3 Al–F. It had 1 of its 3 ligands, and took 2 from other atoms.", "r²SCAN+rVV10": 7.91, "RPBE": 6.21, "rev-vdW-DF2": 7.16, "HSE06": 7.29}, {"member": "Cl", "note": "Bonds cut: 2 Al–N and 3 Al–Cl. It had 2 of its 3 ligands, and took 1 from other atoms.", "r²SCAN+rVV10": 5.94, "RPBE": 3.49, "rev-vdW-DF2": 5.42, "HSE06": 4.91}, {"member": "Br", "note": "Bonds cut: 2 Al–N and 3 Al–Br. It had 2 of its 3 ligands, and took 1 from other atoms.", "r²SCAN+rVV10": 5.26, "RPBE": 2.58, "rev-vdW-DF2": 4.78, "HSE06": 4.12}], "agreement": {"margin": 0.03, "all methods": {"on_each_member's_sign": {"agree": 3, "disagree": 0}, "on_each_pair's_order": {"agree": 3, "disagree": 0}}, "RPBE against r²SCAN+rVV10": {"on_each_member's_sign": {"agree": 3, "disagree": 0}, "on_each_pair's_order": {"agree": 3, "disagree": 0}, "mean_difference": -2.28, "mean_absolute_difference_as_percent_of_the_mean_size": 35.7, "mean_absolute_difference_in_changes_between_members_as_percent_of_their_mean_size": 37.0}, "rev-vdW-DF2 against r²SCAN+rVV10": {"on_each_member's_sign": {"agree": 3, "disagree": 0}, "on_each_pair's_order": {"agree": 3, "disagree": 0}, "mean_difference": -0.583, "mean_absolute_difference_as_percent_of_the_mean_size": 9.2, "mean_absolute_difference_in_changes_between_members_as_percent_of_their_mean_size": 10.2}, "HSE06 against r²SCAN+rVV10": {"on_each_member's_sign": {"agree": 3, "disagree": 0}, "on_each_pair's_order": {"agree": 3, "disagree": 0}, "mean_difference": -0.93, "mean_absolute_difference_as_percent_of_the_mean_size": 14.6, "mean_absolute_difference_in_changes_between_members_as_percent_of_their_mean_size": 19.6}}}]}